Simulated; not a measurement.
{"formula": "Fr3RuH7", "space_group": "Fmm2", "property": "effective masses", "method": {"name": "r²SCAN without spin–orbit coupling or phonons, as the bare bands' conductivity masses, averaged over each edge's carriers at 300 K", "program": "The DFT code and BoltzTraP2 26.3.1"}, "notes": ["A carrier's mass is the harmonic mean over directions.", "The distance to the next band is the least at one k-point, among the states within 0.1 eV of the edge.", "Spin–orbit coupling on its heavy atoms can change the masses markedly.", "The remaining notes are on the crystal's structure and ground state.", "Nearly all the compounds of Fr from which the hull is built are copies of like elements' compounds, so a missing competing phase is likelier than usual.", "The gap in r²SCAN is typically 20 to 30% too narrow, by our tests."], "caution": "Some of these results are doubtful; see the notes after them.", "structure": {"cell": {"a": 9.211, "b": 9.941, "c": 9.071}, "sites": [["Fr", "4a", 0, 0, 0], ["Fr", "8b", 0.25, 0.25, 0.2421], ["Ru", "4a", 0, 0, 0.4877], ["H", "4a", 0, 0, 0.6728], ["H", "8c", 0, 0.1744, 0.4882], ["H", "8d", 0.1012, 0, 0.3385], ["H", "8d", 0.1741, 0, 0.5382]], "relaxed_in": "r²SCAN", "starting_structure": "a guess, made by putting other elements into another crystal's structure, with its cell estimated from like compounds, by learned potentials and a fit to DFT's volumes"}, "values": {"electron_mass_mₑ": 0.55, "electron_masses_by_direction_mₑ": {"along b": 0.29, "along c": 0.93, "along a": 1.0}, "electron_density_of_states_mass_mₑ": 0.91, "effective_density_of_conduction_states_at_300_K_per_cm3": 2.2e+19, "conduction_bottom_at": "Γ", "distance_to_the_next_conduction_band_eV": 0.14, "hole_mass_mₑ": 15, "hole_masses_by_direction_mₑ": {"along b": 13, "along a": 17, "along c": 18}, "hole_density_of_states_mass_mₑ": 17, "effective_density_of_valence_states_at_300_K_per_cm3": 1.7e+21, "valence_top_at": "Γ", "distance_to_the_next_valence_band_eV": 0.0}, "ground_state": {"method": "r²SCAN", "program": "dft", "energy_above_hull_meV_per_atom": 0, "magnetic_order": "none"}, "notes_on_the_results": {"notes": ["Two bands meet at the valence top, to within 5 meV."], "on_the_method": {"known_error": "We have no test on bands as narrow as its holes', whose masses depend strongly on the functional, and whose real carriers often hop as small polarons."}}, "run_times": {"this_property": ["r²SCAN single point with band energies (11 atoms, 4×4×4 k-mesh, bands at 48 k-points): 35 s on 4 vCPUs (Intel Xeon).", "r²SCAN single point with band energies, 5 runs (11 atoms, 4×4×4 k-mesh): from 26 s (bands at 252 k-points) to 37 s (bands at 320 k-points) on 16 vCPUs (Intel Xeon), summing to 2.5 min.", "BoltzTraP2, band interpolation and Boltzmann transport (11 atoms, 4 bands, 777 irreducible k-points): 24 s on 4 vCPUs (AMD EPYC).", "Together these used 44 vCPU-minutes."]}}